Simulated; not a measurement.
{"material": "Amm2 BaTiO₃(010) on Pnma SrY₂O₄(001)", "family": "junctions of semiconductors and insulators", "design": {"substrate": "SrY2O4", "film": "BaTiO3 Amm2", "fit": 1}, "method": "One abrupt interface between two stoichiometric slabs in vacuum, at 0 K, with the film strained to the substrate. Indices are on the axes of each space group's standard setting. Each crystal was relaxed beforehand in r²SCAN+rVV10 in VASP. The learned potential PET-MAD ranked its faces and endings, and with D3 chose the arrangement, and but for magnetic metals and some other magnets set the film's thinning and inner displacements and each slab's far face, which DFT holds as they are. r²SCAN+rVV10 in our DFT code (PAW, 480 eV, dipole correction) relaxed up to 6 Å on each side of the interface, and the same atoms of each slab alone, for up to three pairs of endings. The values are those of the pair with the highest work of separation less the cost of its two cuts, which is the potential's less what the bare slabs gain in DFT. Band edges are those of the unstrained bulk crystals in HSE06, plus any spin–orbit shift from r²SCAN in VASP, lined up by the atoms' potentials in each slab's middle, and followed to the interface along any field there.", "check_against_measurements": {"summary": "The valence offsets were compared with published measurements on 103 pairs, whatever face was measured, and the conduction offsets on 40, many of them derived from measured gaps. They were 0.91 and 0.93 eV off (root mean square). Half of the valence offsets were within 0.38 eV, but 19 missed by over 1 eV, and the worst by 3.9 eV. Sorted afterwards, those with a face that is said to be made neutral by a partly filled plane, or with a warning of a field, did no better than predicting no change, and those with a gap of over 6 eV were about 1.2 eV off. The work and the dipole are unchecked. About a fifth of the library was added after this comparison: most of its magnets, ordered alloys and semimetals, every crystal of over 24 atoms, and those with Pr, Nd or a noble gas.", "properties": {"valence offset": {"bar": "missed, with a mean error in a change of 0.92 eV, against a bar of 0.35 and 1.76 for predicting no change", "least_change_taken_as_resolved": "0.95 eV"}, "conduction offset": {"bar": "missed, with a mean error in a change of 0.70 eV, against a bar of 0.35 and 1.42 for predicting no change", "least_change_taken_as_resolved": "0.95 eV"}}}, "warnings": ["Only those faces of SrY₂O₄ that have small cells were tried, so it may have one of lower energy.", "Nothing tests how far the two crystals would react in time, or whether this interface could be grown. Other faces, endings or oxygen contents can give very different values."], "caution": "Some of these results are doubtful; see the notes after them.", "substrate": {"formula": "SrY2O4", "space_group": "Pnma", "lattice_lengths_A": [10.03, 3.404, 11.889], "face": "(001)", "cells_in_the_ending": 1, "outer_planes_before_relaxing": "O, O at 0.5 Å, Sr at 0.8 Å, Y₂ at 1.3 Å", "on_the_relaxed_bare_face": "each element's outermost atom lies at a depth of 0.0 Å for O, 0.8 Å for Sr and 0.9 Å for Y", "hse06_gap_eV": 5.3, "r2scan_rvv10_gap_without_spin_orbit_coupling_eV": 4.25, "spin_orbit_coupling_included": true, "bare_ionisation_energy_eV": 6.37, "bare_electron_affinity_eV": 1.06}, "film": {"formula": "BaTiO3", "space_group": "Amm2", "lattice_lengths_A": [3.972, 5.668, 5.683], "face": "(010)", "cells_in_the_ending": 1, "outer_planes_before_relaxing": "O, BaTiO at 1.4 Å, O₂ at 2.8 Å (the cut goes through a plane of O₂, and leaves it partly filled, with O)", "on_the_relaxed_bare_face": "each element's outermost atom lies at a depth of 0.0 Å for O, 1.0 Å for Ba and 1.3 Å for Ti", "note": "The lattice lengths are the unstrained crystal's, and the bare levels the strained film's.", "hse06_gap_eV": 3.52, "r2scan_rvv10_gap_without_spin_orbit_coupling_eV": 2.44, "spin_orbit_coupling_included": true, "bare_ionisation_energy_eV": 7.03, "bare_electron_affinity_eV": 3.51}, "fit": "3 cells of BaTiO₃(010) on 2 of SrY₂O₄(001), with [10-1] along [010], in 68.3 Å² and 217 atoms; the film is strained by +2.8% and −1.9% in the plane and +0.0% along its normal", "values": {"valence_offset_eV": -0.11, "conduction_offset_eV": -1.9, "work_of_separation_J_per_m2": 1.8, "shortest_distance_across_A": 1.96, "interface_dipole_eV": 0.55, "alignment": "between types I and II, as the two valence edges are nearly level"}, "standard_errors": {}, "definitions": {"valence_offset_eV": "The film's valence edge less the substrate's.", "conduction_offset_eV": "The film's conduction edge less the substrate's.", "work_of_separation_J_per_m2": "The energy to part the interface into two relaxed slabs, with the film still strained.", "shortest_distance_across_A": "The shortest distance between an atom of the substrate and one of the film.", "interface_dipole_eV": "How far joining raises the film's levels against the substrate's, from where a common vacuum level puts them."}, "search": ["the learned potential PET-MAD, with D3's dispersion, relaxed 32 placings, and has a work of separation of 1.91 J/m² for this one", "SrY₂O₄ ends, before relaxing and in one cell of its face, in O, O at 0.5 Å, Sr at 0.8 Å, Y₂ at 1.3 Å", "BaTiO₃ ends, before relaxing and in one cell of its face, in O, BaTiO at 1.4 Å, O₂ at 2.8 Å (the cut goes through a plane of O₂, and leaves it partly filled, with O)"], "other_endings": [], "bonding": "shortest distance across 1.96 Å (Ti–O, the film's atom first); contacts within 1.17 times their covalent radii and 0.7 Å of both atoms' shortest: Ti–O 2.9 per nm² at 1.96–2.17 Å, O–Y 5.9 per nm² at 2.28–2.85 Å, O–Sr 7.3 per nm² at 2.33–2.89 Å, Ba–O 2.9 per nm² at 2.46–2.76 Å", "structure": {"cell_A": [[6.808, 0.0, 0.0], [0.0, 10.03, 0.0], [0.0, 0.0, 56.0]], "symbols": "O O Sr Y Y O O O O Y Y Sr O O O O Sr Y Y O O O O Y Y Sr O O O O Sr Y Y O O O O Y Y Sr O O O O Sr Y Y O O O O Y Y Sr O O O O Sr Y Y O O O O Y Y Sr O O O O Sr Y Y O O O O Y Y Sr O O O O Sr Y Y O O O O Y Y Sr O O O O Sr Y Y O O O O Y Y Sr O O O Ba Ti O O O Ba Ti O O O Ba Ti O O O Ba Ti O O O Ba Ti O O O Ba Ti O O O Ba Ti O O O Ba Ti O O O Ba Ti O O O Ba Ti O O O Ba Ti O O O Ba Ti O O O Ba Ti O O O Ba Ti O O O Ba Ti O O O Ba Ti O O O Ba Ti O O O Ba Ti O O O Ba Ti O O O Ba Ti O O O Ba Ti O O", "substrate_atoms": 112, "positions_from_the_learned_potential_A": [[0.85, 9.71, 6.61], [2.55, 2.81, 7.2], [0.85, 7.52, 7.37], [0.85, 3.99, 7.75], [2.55, 0.62, 7.54], [2.55, 5.67, 7.85], [2.55, 8.54, 8.87], [0.85, 1.19, 9.24], [0.85, 4.26, 9.9], [0.85, 9.24, 10.31], [2.55, 5.8, 10.3], [2.55, 2.4, 10.69], [0.85, 7.08, 11.1], [2.55, 9.88, 11.54], [2.55, 4.87, 12.34], [0.85, 2.12, 12.82], [2.55, 7.5, 13.13], [2.55, 0.78, 13.58], [0.85, 4.24, 13.6], [0.85, 9.28, 13.99], [0.85, 6.28, 14.68], [2.55, 3.75, 15.14], [2.55, 0.75, 15.83], [2.55, 5.79, 16.23], [0.85, 9.25, 16.24], [0.85, 2.53, 16.69], [2.55, 7.91, 17.0], [0.85, 5.16, 17.48], [0.85, 0.15, 18.28], [2.55, 2.89, 18.77], [0.85, 7.55, 19.07], [0.85, 4.24, 19.53], [2.55, 0.77, 19.54], [2.55, 5.77, 19.93], [2.55, 8.76, 20.62], [0.85, 1.27, 21.09], [0.85, 4.26, 21.78], [0.85, 9.26, 22.17], [2.55, 5.79, 22.18], [2.55, 2.48, 22.64], [0.85, 7.14, 22.94], [2.55, 9.88, 23.43], [2.56, 4.91, 24.21], [0.83, 2.11, 24.69], [2.56, 7.54, 25.06], [2.55, 0.77, 25.46], [0.85, 4.23, 25.46], [0.8, 9.23, 25.84], [0.75, 6.29, 26.66], [2.55, 3.72, 26.9], [2.45, 0.66, 27.63], [2.6, 5.78, 27.96], [0.75, 9.11, 28.06], [1.02, 2.45, 28.51], [2.49, 7.87, 28.57], [1.22, 4.93, 29.59], [4.26, 9.71, 6.61], [5.96, 2.81, 7.2], [4.25, 7.52, 7.37], [4.26, 3.99, 7.75], [5.96, 0.62, 7.54], [5.95, 5.67, 7.85], [5.96, 8.54, 8.87], [4.25, 1.19, 9.24], [4.25, 4.26, 9.9], [4.26, 9.24, 10.31], [5.96, 5.8, 10.3], [5.96, 2.4, 10.69], [4.25, 7.08, 11.1], [5.96, 9.88, 11.54], [5.96, 4.87, 12.34], [4.25, 2.12, 12.82], [5.96, 7.5, 13.13], [5.96, 0.78, 13.58], [4.25, 4.24, 13.6], [4.25, 9.28, 13.99], [4.25, 6.28, 14.68], [5.96, 3.75, 15.14], [5.96, 0.75, 15.83], [5.96, 5.79, 16.23], [4.25, 9.25, 16.24], [4.25, 2.53, 16.69], [5.96, 7.91, 17.0], [4.25, 5.16, 17.48], [4.25, 0.15, 18.28], [5.96, 2.89, 18.77], [4.25, 7.55, 19.07], [4.25, 4.24, 19.53], [5.96, 0.77, 19.54], [5.96, 5.77, 19.93], [5.96, 8.76, 20.62], [4.25, 1.27, 21.09], [4.25, 4.26, 21.78], [4.25, 9.26, 22.17], [5.96, 5.79, 22.18], [5.96, 2.48, 22.64], [4.25, 7.14, 22.94], [5.96, 9.88, 23.43], [5.98, 4.85, 24.17], [4.27, 2.11, 24.75], [5.93, 7.46, 25.07], [5.93, 0.71, 25.5], [4.28, 4.29, 25.41], [4.26, 9.27, 25.97], [4.31, 6.23, 26.53], [6.08, 3.78, 26.99], [5.95, 0.67, 27.85], [6.02, 5.68, 28.37], [4.07, 9.37, 28.49], [4.38, 2.64, 28.22], [5.87, 7.86, 29.28], [4.17, 4.99, 29.11], [6.08, 3.36, 49.39], [3.84, 4.17, 48.36], [0.3, 3.97, 48.12], [6.19, 5.95, 48.2], [6.15, 3.39, 46.71], [1.66, 5.13, 46.89], [6.12, 5.79, 45.36], [2.67, 5.69, 45.42], [3.82, 4.23, 45.41], [1.6, 5.06, 43.99], [6.14, 3.39, 43.97], [3.83, 4.1, 42.57], [0.4, 4.0, 42.57], [6.09, 5.9, 42.57], [6.13, 3.39, 41.16], [1.6, 5.06, 41.14], [6.09, 5.78, 39.73], [2.67, 5.68, 39.73], [3.82, 4.23, 39.73], [1.6, 5.06, 38.32], [6.14, 3.39, 38.31], [3.83, 4.1, 36.9], [0.4, 4.0, 36.9], [6.09, 5.9, 36.9], [6.11, 3.36, 35.53], [1.56, 5.05, 35.45], [6.07, 5.77, 34.07], [2.63, 5.69, 34.08], [3.79, 4.23, 34.11], [1.57, 5.07, 32.65], [6.08, 3.35, 32.73], [3.76, 4.08, 31.36], [0.26, 4.17, 31.15], [6.07, 5.79, 31.17], [6.05, 3.21, 30.03], [1.54, 0.02, 49.39], [6.11, 0.83, 48.36], [2.57, 0.63, 48.12], [1.65, 2.61, 48.2], [1.61, 0.04, 46.71], [3.93, 1.78, 46.89], [1.58, 2.45, 45.36], [4.94, 2.34, 45.42], [6.09, 0.89, 45.41], [3.87, 1.72, 43.99], [1.6, 0.05, 43.97], [6.09, 0.76, 42.57], [2.67, 0.66, 42.57], [1.55, 2.56, 42.57], [1.6, 0.05, 41.16], [3.87, 1.72, 41.14], [1.56, 2.43, 39.73], [4.94, 2.33, 39.73], [6.09, 0.88, 39.73], [3.87, 1.72, 38.32], [1.6, 0.05, 38.31], [6.09, 0.76, 36.9], [2.67, 0.66, 36.9], [1.55, 2.56, 36.9], [1.56, 10.0, 35.49], [3.83, 1.67, 35.5], [1.53, 2.45, 34.07], [4.94, 2.35, 34.07], [6.08, 0.84, 34.07], [3.82, 1.66, 32.76], [1.61, 9.97, 32.73], [5.97, 0.85, 31.31], [2.46, 0.86, 31.18], [1.56, 2.49, 31.23], [1.29, 0.03, 30.05], [3.81, 6.71, 49.39], [1.57, 7.52, 48.36], [4.84, 7.32, 48.12], [3.92, 9.3, 48.2], [3.88, 6.73, 46.71], [6.2, 8.47, 46.89], [3.85, 9.13, 45.36], [0.4, 9.03, 45.42], [1.55, 7.58, 45.41], [6.13, 8.4, 43.99], [3.87, 6.73, 43.97], [1.56, 7.45, 42.57], [4.94, 7.35, 42.57], [3.82, 9.24, 42.57], [3.87, 6.73, 41.16], [6.14, 8.4, 41.14], [3.83, 9.12, 39.73], [0.4, 9.02, 39.73], [1.55, 7.57, 39.73], [6.13, 8.4, 38.32], [3.87, 6.73, 38.31], [1.56, 7.45, 36.9], [4.94, 7.35, 36.9], [3.82, 9.24, 36.9], [3.85, 6.73, 35.48], [6.12, 8.36, 35.4], [3.86, 9.14, 34.06], [0.52, 9.09, 34.11], [1.56, 7.55, 34.05], [6.15, 8.33, 32.49], [3.88, 6.67, 32.47], [1.62, 7.48, 31.18], [5.07, 7.51, 31.28], [3.77, 1.26, 29.99], [3.91, 8.89, 30.93]], "relaxed_positions_A": [[0.85, 9.71, 6.61], [2.55, 2.81, 7.2], [0.85, 7.52, 7.37], [0.85, 3.99, 7.75], [2.55, 0.62, 7.54], [2.55, 5.67, 7.85], [2.55, 8.54, 8.87], [0.85, 1.19, 9.24], [0.85, 4.26, 9.9], [0.85, 9.24, 10.31], [2.55, 5.8, 10.3], [2.55, 2.4, 10.69], [0.85, 7.08, 11.1], [2.55, 9.88, 11.54], [2.55, 4.87, 12.34], [0.85, 2.12, 12.82], [2.55, 7.5, 13.13], [2.55, 0.78, 13.58], [0.85, 4.24, 13.6], [0.85, 9.28, 13.99], [0.85, 6.28, 14.68], [2.55, 3.75, 15.14], [2.55, 0.75, 15.83], [2.55, 5.79, 16.23], [0.85, 9.25, 16.24], [0.85, 2.53, 16.69], [2.55, 7.91, 17.0], [0.85, 5.16, 17.48], [0.85, 0.15, 18.28], [2.55, 2.89, 18.77], [0.85, 7.55, 19.07], [0.85, 4.24, 19.53], [2.55, 0.77, 19.54], [2.55, 5.77, 19.93], [2.55, 8.76, 20.62], [0.85, 1.27, 21.09], [0.85, 4.26, 21.78], [0.85, 9.26, 22.17], [2.55, 5.79, 22.18], [2.55, 2.48, 22.64], [0.85, 7.14, 22.94], [2.55, 9.88, 23.43], [2.56, 4.91, 24.22], [0.83, 2.11, 24.7], [2.56, 7.54, 25.04], [2.55, 0.76, 25.46], [0.85, 4.23, 25.46], [0.8, 9.23, 25.84], [0.75, 6.3, 26.65], [2.54, 3.72, 26.91], [2.44, 0.66, 27.63], [2.6, 5.78, 27.96], [0.76, 9.1, 28.06], [1.01, 2.45, 28.51], [2.49, 7.87, 28.58], [1.21, 4.95, 29.6], [4.26, 9.71, 6.61], [5.96, 2.81, 7.2], [4.25, 7.52, 7.37], [4.26, 3.99, 7.75], [5.96, 0.62, 7.54], [5.95, 5.67, 7.85], [5.96, 8.54, 8.87], [4.25, 1.19, 9.24], [4.25, 4.26, 9.9], [4.26, 9.24, 10.31], [5.96, 5.8, 10.3], [5.96, 2.4, 10.69], [4.25, 7.08, 11.1], [5.96, 9.88, 11.54], [5.96, 4.87, 12.34], [4.25, 2.12, 12.82], [5.96, 7.5, 13.13], [5.96, 0.78, 13.58], [4.25, 4.24, 13.6], [4.25, 9.28, 13.99], [4.25, 6.28, 14.68], [5.96, 3.75, 15.14], [5.96, 0.75, 15.83], [5.96, 5.79, 16.23], [4.25, 9.25, 16.24], [4.25, 2.53, 16.69], [5.96, 7.91, 17.0], [4.25, 5.16, 17.48], [4.25, 0.15, 18.28], [5.96, 2.89, 18.77], [4.25, 7.55, 19.07], [4.25, 4.24, 19.53], [5.96, 0.77, 19.54], [5.96, 5.77, 19.93], [5.96, 8.76, 20.62], [4.25, 1.27, 21.09], [4.25, 4.26, 21.78], [4.25, 9.26, 22.17], [5.96, 5.79, 22.18], [5.96, 2.48, 22.64], [4.25, 7.14, 22.94], [5.96, 9.88, 23.43], [5.97, 4.85, 24.18], [4.27, 2.11, 24.77], [5.93, 7.46, 25.06], [5.93, 0.7, 25.5], [4.28, 4.29, 25.41], [4.26, 9.27, 26.0], [4.32, 6.23, 26.54], [6.09, 3.78, 27.0], [5.96, 0.67, 27.86], [6.01, 5.69, 28.34], [4.07, 9.37, 28.47], [4.38, 2.64, 28.21], [5.87, 7.86, 29.3], [4.17, 4.99, 29.11], [6.08, 3.37, 49.38], [3.84, 4.18, 48.36], [0.31, 3.98, 48.12], [6.19, 5.96, 48.2], [6.15, 3.4, 46.7], [1.66, 5.13, 46.88], [6.12, 5.8, 45.36], [2.68, 5.7, 45.41], [3.82, 4.24, 45.41], [1.6, 5.07, 43.99], [6.14, 3.4, 43.97], [3.83, 4.11, 42.56], [0.4, 4.01, 42.56], [6.09, 5.91, 42.56], [6.14, 3.4, 41.15], [1.6, 5.07, 41.13], [6.1, 5.78, 39.72], [2.67, 5.68, 39.73], [3.82, 4.24, 39.73], [1.6, 5.07, 38.32], [6.14, 3.4, 38.3], [3.83, 4.11, 36.89], [0.4, 4.01, 36.89], [6.09, 5.91, 36.89], [6.11, 3.36, 35.53], [1.56, 5.06, 35.45], [6.08, 5.77, 34.06], [2.63, 5.7, 34.07], [3.79, 4.24, 34.11], [1.57, 5.07, 32.66], [6.07, 3.34, 32.74], [3.77, 4.08, 31.36], [0.27, 4.18, 31.13], [6.07, 5.79, 31.19], [6.04, 3.21, 30.04], [1.54, 0.03, 49.38], [6.11, 0.84, 48.36], [2.58, 0.64, 48.12], [1.65, 2.62, 48.2], [1.61, 0.05, 46.7], [3.93, 1.79, 46.88], [1.58, 2.46, 45.36], [4.95, 2.35, 45.41], [6.09, 0.9, 45.41], [3.87, 1.73, 43.99], [1.6, 0.06, 43.97], [6.1, 0.77, 42.56], [2.67, 0.67, 42.56], [1.55, 2.57, 42.56], [1.6, 0.06, 41.15], [3.87, 1.73, 41.13], [1.56, 2.44, 39.72], [4.94, 2.34, 39.73], [6.09, 0.89, 39.73], [3.87, 1.73, 38.32], [1.6, 0.06, 38.3], [6.1, 0.77, 36.89], [2.67, 0.67, 36.89], [1.55, 2.57, 36.89], [1.56, 10.01, 35.5], [3.83, 1.68, 35.51], [1.54, 2.46, 34.07], [4.95, 2.36, 34.06], [6.08, 0.85, 34.08], [3.81, 1.65, 32.76], [1.59, 9.97, 32.74], [5.98, 0.85, 31.31], [2.46, 0.86, 31.17], [1.56, 2.5, 31.23], [1.29, 0.03, 30.06], [3.81, 6.72, 49.38], [1.57, 7.53, 48.36], [4.84, 7.33, 48.12], [3.92, 9.31, 48.2], [3.88, 6.74, 46.7], [6.2, 8.48, 46.88], [3.85, 9.14, 45.36], [0.41, 9.04, 45.41], [1.55, 7.59, 45.41], [6.14, 8.41, 43.99], [3.87, 6.74, 43.97], [1.56, 7.46, 42.56], [4.94, 7.36, 42.56], [3.82, 9.25, 42.56], [3.87, 6.74, 41.15], [6.14, 8.41, 41.13], [3.83, 9.13, 39.72], [0.4, 9.03, 39.73], [1.55, 7.58, 39.73], [6.14, 8.41, 38.32], [3.87, 6.74, 38.3], [1.56, 7.46, 36.89], [4.94, 7.36, 36.89], [3.82, 9.25, 36.89], [3.85, 6.73, 35.48], [6.12, 8.37, 35.41], [3.86, 9.14, 34.05], [0.52, 9.09, 34.1], [1.56, 7.55, 34.05], [6.15, 8.34, 32.5], [3.87, 6.67, 32.47], [1.62, 7.48, 31.17], [5.07, 7.51, 31.28], [3.77, 1.27, 29.98], [3.91, 8.91, 30.96]], "largest_force_eV_per_A": 0.029}, "notes_on_the_results": {"warnings": ["In the slab of BaTiO₃, the elements' potentials have shifted from the bulk's by amounts that differ by 0.32 eV, and their mean places its edges.", "BaTiO₃'s bare levels, and so the dipole, are those of its partly filled plane, and may be far from a real surface's. So may the line-up, where the crystals hardly bond.", "The joined cell has rearranged, moving an atom of O in BaTiO₃ by 2.4 Å, and another search could end elsewhere."]}, "run_times": ["structure search with the learned potential PET-MAD and D3 (217 atoms): 646 s on 16 vCPUs (AMD EPYC).", "r²SCAN+rVV10 potentials and edges of a bulk crystal in our DFT code, 2 runs (5 to 28 atoms): 9 to 17 s each on 16 vCPUs (AMD EPYC, Intel Xeon).", "HSE06 band edges of a bulk crystal in our DFT code (28 atoms): 7 s on 60 vCPUs (AMD EPYC).", "HSE06 band edges of a bulk crystal in our DFT code (5 atoms): 19 s on 16 vCPUs (Intel Xeon).", "r²SCAN+rVV10 relaxation of a slab in our DFT code, 3 runs (105 to 217 atoms): 204 to 1,733 s each on 16 vCPUs (Intel Xeon).", "r²SCAN+rVV10 single point of a slab in our DFT code, 3 runs (105 to 217 atoms): 29 to 247 s each on 16 vCPUs (AMD EPYC, Intel Xeon)."]}